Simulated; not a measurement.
{"material": "Fm-3m ScAs(100) on P6₃/mmc K₃P(10-11)", "family": "metals on semiconductors and insulators", "design": {"substrate": "K3P", "film": "ScAs", "fit": 1}, "method": "One abrupt interface between two stoichiometric slabs in vacuum, at 0 K, with the film strained to the substrate. Indices are on the axes of each space group's standard setting. Each crystal was relaxed beforehand in r²SCAN+rVV10 in VASP. The learned potential PET-MAD ranked its faces and endings, and with D3 chose the arrangement, and but for magnetic metals and some other magnets set the film's thinning and inner displacements and each slab's far face, which DFT holds as they are. r²SCAN+rVV10 in our DFT code (PAW, 480 eV, dipole correction) relaxed up to 6 Å on each side of the interface, and the same atoms of each slab alone, for up to three pairs of endings. The values are those of the pair with the highest work of separation less the cost of its two cuts, which is the potential's less what the bare slabs gain in DFT. Band edges are those of the unstrained bulk crystals in HSE06, plus any spin–orbit shift from r²SCAN in VASP, lined up by the atoms' potentials in each slab's middle, and followed to the interface along any field there.", "check_against_measurements": {"summary": "The barriers were compared with published measurements on 249 pairs, whatever face was measured and with a pair's two barriers related by its measured gap, and were 0.45 eV off for electrons and 0.53 for holes (root mean square), with the largest misses on wide gaps. Their differences between two substrates under one metal beat predicting none, though for electrons only narrowly without the gaps of over 5 eV, but those between two metals on one substrate didn't: they were 0.44 eV off against 0.38, though 70% of those measured at 0.2 eV or more had the right sign. The works were compared with those of 62 pairs, mostly from liquid drops on ceramics or glass and then raised by 28% (the median by which the solid metals' calculated surface energies exceed their liquids' measured surface tensions), and were 0.76 J/m² too high on average, most of all on nitrides, SiC and diamond, and their differences were worse than predicting none (1.04 against 0.54 J/m²). The dipole is unchecked. Where two metals' barriers were calculated to differ by 0.65 eV or more, the measured difference was typically a third of that, so a ranking of metals is the calculation's, and may not hold in real contacts. The 25 electron barriers that were calculated at 0.6 eV or less, with 1.5 eV or more for holes, were 0.5 eV too low on average. About a fifth of the library was added after this comparison: most of its magnets, ordered alloys and semimetals, every crystal of over 24 atoms, and those with Pr, Nd or a noble gas. Eleven electron barriers with those metals, seven of them Cr's, were then 0.77 eV off, or 0.43 without Cr on BN, which was 2.2 eV too low. Three more were stopped unfinished.", "properties": {"electron barrier": {"bar": "missed, with an error in a change of substrate of 0.63 eV, against a bar of 0.40 and 1.31 for predicting no change", "least_change_taken_as_resolved": "0.65 eV"}, "hole barrier": {"bar": "missed, with an error in a change of substrate of 0.80 eV, against a bar of 0.40 and 1.71 for predicting no change", "least_change_taken_as_resolved": "0.8 eV"}}, "failed": {"a barrier's change between two metals on one substrate": "an error of 0.44 eV, against a bar of 0.40 and 0.38 for predicting no change", "work of separation": "an error in a change of 1.04 J/m², against a bar of 0.45 and 0.54 for predicting no change"}}, "known_limit": "Against measurements of liquid metals on crystals with a gap, this method's works of separation did worse than predicting no change. They are those of ideal, clean faces, and can be many times the measured ones, above all on diamond, SiC and nitrides.", "warnings": ["Nothing tests how far the two crystals would react in time, or whether this interface could be grown. Other faces, endings or oxygen contents can give very different values."], "caution": "Some of these results are doubtful; see the notes after them.", "substrate": {"formula": "K3P", "space_group": "P6_3/mmc", "lattice_lengths_A": [5.642, 5.642, 9.967], "face": "(10-11)", "cells_in_the_ending": 1, "outer_planes_before_relaxing": "K, K₂ at 0.7 Å, P at 1.5 Å, P at 2.2 Å", "on_the_relaxed_bare_face": "each element's outermost atom lies at a depth of 0.0 Å for K and 1.6 Å for P", "hse06_gap_eV": 0.87, "r2scan_rvv10_gap_without_spin_orbit_coupling_eV": 0.59, "spin_orbit_coupling_included": false, "bare_ionisation_energy_eV": 2.29, "bare_electron_affinity_eV": 1.42}, "film": {"formula": "ScAs", "space_group": "Fm-3m", "lattice_lengths_A": [5.47, 5.47, 5.47], "face": "(100)", "cells_in_the_ending": 1, "outer_planes_before_relaxing": "ScAs, ScAs at 2.7 Å", "on_the_relaxed_bare_face": "each element's outermost atom lies at a depth of 0.0 Å for As and 0.2 Å for Sc", "note": "The lattice lengths are the unstrained crystal's, and the bare levels the strained film's.", "bare_work_function_eV": 4.31}, "fit": "8 cells of ScAs(100) on 2 of K₃P(10-11), with [001] along [1-210], in 125.2 Å² and 176 atoms; the film is strained by +3.1% and +1.5% in the plane and −0.8% along its normal", "values": {"electron_barrier_eV": 0.47, "hole_barrier_eV": 0.4, "work_of_separation_J_per_m2": 0.46, "shortest_distance_across_A": 3.29, "interface_dipole_eV": 2.42}, "standard_errors": {}, "definitions": {"electron_barrier_eV": "The substrate's conduction edge less the Fermi level.", "hole_barrier_eV": "The Fermi level less the substrate's valence edge.", "work_of_separation_J_per_m2": "The energy to part the interface into two relaxed slabs, with the film still strained.", "shortest_distance_across_A": "The shortest distance between an atom of the substrate and one of the film.", "interface_dipole_eV": "How far joining raises the film's levels against the substrate's, from where a common vacuum level puts them."}, "search": ["the learned potential PET-MAD, with D3's dispersion, relaxed 32 placings, and has a work of separation of 0.54 J/m² for this one", "K₃P ends, before relaxing and in one cell of its face, in K, K₂ at 0.7 Å, P at 1.5 Å, P at 2.2 Å", "ScAs ends, before relaxing and in one cell of its face, in ScAs, ScAs at 2.7 Å"], "other_endings": [], "bonding": "shortest distance across 3.29 Å (As–K, the film's atom first); contacts within 1.17 times their covalent radii and 0.7 Å of both atoms' shortest: As–K 4.8 per nm² at 3.29–3.61 Å, Sc–K 2.4 per nm² at 3.57–3.78 Å", "structure": {"cell_A": [[5.642, 0.0, 0.0], [0.0, 22.2, 0.0], [0.0, 0.0, 53.76]], "symbols": "K K K P P K K K K K K P P K K K K K K P P K K K K K K P P K K K K K K P P K K K K K K P P K K K K K K P P K K K K K K P P K K K K K K P P K K K K K K P P K K K K K K P P K K K K K K P P K K K Sc As Sc As Sc As Sc As Sc As Sc As Sc As Sc As Sc As Sc As Sc As Sc As Sc As Sc As Sc As Sc As Sc As Sc As Sc As Sc As Sc As Sc As Sc As Sc As Sc As Sc As Sc As Sc As Sc As Sc As Sc As Sc As Sc As Sc As Sc As Sc As Sc As Sc As Sc As Sc As", "substrate_atoms": 96, "positions_from_the_learned_potential_A": [[2.81, 4.48, 7.17], [5.64, 7.74, 7.52], [2.82, 11.32, 7.59], [2.81, 1.78, 8.77], [2.81, 7.68, 9.16], [0.0, 10.05, 10.05], [5.64, 2.84, 9.88], [2.82, 4.84, 10.78], [5.64, 6.95, 11.36], [2.82, 9.3, 12.07], [2.82, 1.79, 12.19], [0.0, 4.02, 12.88], [5.64, 9.93, 13.61], [0.0, 1.05, 14.33], [2.82, 4.74, 14.34], [5.64, 6.96, 15.07], [2.82, 9.13, 15.82], [2.82, 0.26, 16.54], [5.64, 3.94, 16.55], [2.82, 6.17, 17.27], [5.64, 0.98, 18.0], [2.82, 3.21, 18.72], [5.64, 6.89, 18.73], [2.82, 9.11, 19.45], [2.82, 0.18, 20.2], [5.64, 2.41, 20.92], [2.82, 6.09, 20.93], [0.0, 8.32, 21.66], [2.82, 3.13, 22.39], [0.0, 5.36, 23.11], [2.82, 9.04, 23.12], [2.82, 0.16, 23.84], [0.0, 2.33, 24.59], [2.82, 4.56, 25.31], [5.64, 8.24, 25.32], [2.82, 10.47, 26.04], [5.64, 5.28, 26.77], [2.84, 7.64, 27.65], [2.83, 22.1, 27.66], [0.03, 2.35, 28.39], [2.86, 4.44, 28.82], [0.04, 6.34, 29.8], [2.86, 10.4, 30.56], [2.83, 1.58, 30.48], [2.86, 7.27, 30.9], [5.62, 8.27, 32.56], [0.01, 1.58, 32.32], [2.81, 4.46, 32.39], [5.63, 15.58, 7.17], [2.82, 18.84, 7.52], [5.64, 0.22, 7.59], [5.64, 12.88, 8.77], [5.63, 18.78, 9.16], [2.82, 21.15, 10.05], [2.81, 13.94, 9.88], [5.64, 15.94, 10.78], [2.82, 18.05, 11.36], [0.0, 20.4, 12.07], [5.64, 12.9, 12.19], [2.82, 15.12, 12.88], [2.82, 21.03, 13.61], [2.82, 12.16, 14.33], [5.64, 15.84, 14.34], [2.82, 18.06, 15.07], [0.0, 20.23, 15.82], [5.64, 11.36, 16.54], [2.82, 15.04, 16.55], [0.0, 17.27, 17.27], [2.82, 12.08, 18.0], [0.0, 14.31, 18.72], [2.82, 17.99, 18.73], [5.64, 20.21, 19.45], [0.0, 11.28, 20.2], [2.82, 13.51, 20.92], [5.64, 17.19, 20.93], [2.82, 19.42, 21.66], [5.64, 14.23, 22.39], [2.82, 16.46, 23.11], [5.64, 20.14, 23.12], [5.64, 11.26, 23.84], [2.82, 13.43, 24.59], [5.64, 15.66, 25.31], [2.82, 19.34, 25.32], [0.0, 21.57, 26.04], [2.82, 16.38, 26.77], [5.63, 18.66, 27.52], [5.64, 10.9, 27.85], [2.78, 13.31, 28.38], [5.6, 15.6, 28.85], [2.79, 17.61, 29.83], [0.02, 21.59, 29.76], [5.51, 12.86, 30.46], [5.61, 18.73, 30.8], [2.85, 20.35, 32.14], [2.6, 13.28, 32.37], [5.53, 16.24, 32.63], [3.36, 6.56, 46.41], [0.55, 6.56, 46.59], [0.55, 6.56, 43.82], [3.36, 6.56, 43.8], [3.37, 6.55, 41.1], [0.55, 6.55, 41.1], [0.54, 6.56, 38.39], [3.36, 6.56, 38.39], [3.35, 6.6, 35.79], [0.54, 6.56, 35.56], [3.36, 12.11, 46.41], [0.55, 12.11, 46.59], [0.55, 12.11, 43.82], [3.36, 12.11, 43.8], [3.37, 12.1, 41.1], [0.55, 12.1, 41.1], [0.57, 12.11, 38.4], [3.39, 12.11, 38.43], [3.42, 12.09, 35.86], [0.59, 12.11, 35.58], [0.54, 9.34, 46.41], [3.37, 9.33, 46.59], [3.37, 9.33, 43.82], [0.54, 9.33, 43.8], [0.55, 9.33, 41.1], [3.37, 9.33, 41.1], [3.38, 9.33, 38.4], [0.56, 9.33, 38.43], [0.58, 9.37, 35.88], [3.4, 9.35, 35.56], [3.36, 17.66, 46.41], [0.55, 17.66, 46.59], [0.55, 17.66, 43.82], [3.36, 17.66, 43.8], [3.37, 17.65, 41.1], [0.55, 17.65, 41.1], [0.54, 17.66, 38.4], [3.36, 17.65, 38.41], [3.34, 17.66, 35.84], [0.53, 17.63, 35.61], [0.54, 14.89, 46.41], [3.37, 14.88, 46.59], [3.37, 14.88, 43.82], [0.54, 14.88, 43.8], [0.55, 14.88, 41.1], [3.37, 14.88, 41.1], [3.37, 14.88, 38.39], [0.55, 14.88, 38.43], [0.55, 14.85, 35.88], [3.37, 14.88, 35.5], [3.36, 1.01, 46.41], [0.55, 1.01, 46.59], [0.55, 1.01, 43.82], [3.36, 1.01, 43.8], [3.37, 1.0, 41.1], [0.55, 1.0, 41.1], [0.53, 0.99, 38.39], [3.35, 1.01, 38.39], [3.32, 1.01, 35.8], [0.52, 1.01, 35.56], [0.54, 20.44, 46.41], [3.37, 20.43, 46.59], [3.37, 20.43, 43.82], [0.54, 20.43, 43.8], [0.55, 20.43, 41.1], [3.37, 20.43, 41.1], [3.35, 20.43, 38.38], [0.53, 20.43, 38.39], [0.5, 20.41, 35.78], [3.33, 20.43, 35.55], [0.54, 3.79, 46.41], [3.37, 3.78, 46.59], [3.37, 3.78, 43.82], [0.54, 3.78, 43.8], [0.55, 3.78, 41.1], [3.37, 3.78, 41.1], [3.36, 3.78, 38.39], [0.54, 3.78, 38.42], [0.52, 3.81, 35.86], [3.36, 3.78, 35.58]], "relaxed_positions_A": [[2.81, 4.48, 7.17], [5.64, 7.74, 7.52], [2.82, 11.32, 7.59], [2.81, 1.78, 8.77], [2.81, 7.68, 9.16], [0.0, 10.05, 10.05], [5.64, 2.84, 9.88], [2.82, 4.84, 10.78], [5.64, 6.95, 11.36], [2.82, 9.3, 12.07], [2.82, 1.79, 12.19], [0.0, 4.02, 12.88], [5.64, 9.93, 13.61], [0.0, 1.05, 14.33], [2.82, 4.74, 14.34], [5.64, 6.96, 15.07], [2.82, 9.13, 15.82], [2.82, 0.26, 16.54], [5.64, 3.94, 16.55], [2.82, 6.17, 17.27], [5.64, 0.98, 18.0], [2.82, 3.21, 18.72], [5.64, 6.89, 18.73], [2.82, 9.11, 19.45], [2.82, 0.18, 20.2], [5.64, 2.41, 20.92], [2.82, 6.09, 20.93], [0.0, 8.32, 21.66], [2.82, 3.13, 22.39], [0.0, 5.36, 23.11], [2.82, 9.04, 23.12], [2.82, 0.16, 23.84], [0.0, 2.33, 24.59], [2.82, 4.56, 25.31], [5.64, 8.24, 25.32], [2.82, 10.47, 26.04], [5.64, 5.28, 26.77], [2.83, 7.63, 27.62], [2.83, 22.13, 27.61], [0.02, 2.35, 28.36], [2.84, 4.44, 28.82], [0.02, 6.38, 29.75], [2.86, 10.4, 30.55], [2.83, 1.55, 30.45], [2.85, 7.24, 30.92], [5.59, 8.23, 32.56], [0.01, 1.56, 32.32], [2.79, 4.41, 32.41], [5.63, 15.58, 7.17], [2.82, 18.84, 7.52], [5.64, 0.22, 7.59], [5.64, 12.88, 8.77], [5.63, 18.78, 9.16], [2.82, 21.15, 10.05], [2.81, 13.94, 9.88], [5.64, 15.94, 10.78], [2.82, 18.05, 11.36], [0.0, 20.4, 12.07], [5.64, 12.9, 12.19], [2.82, 15.12, 12.88], [2.82, 21.03, 13.61], [2.82, 12.16, 14.33], [5.64, 15.84, 14.34], [2.82, 18.06, 15.07], [0.0, 20.23, 15.82], [5.64, 11.36, 16.54], [2.82, 15.04, 16.55], [0.0, 17.27, 17.27], [2.82, 12.08, 18.0], [0.0, 14.31, 18.72], [2.82, 17.99, 18.73], [5.64, 20.21, 19.45], [0.0, 11.28, 20.2], [2.82, 13.51, 20.92], [5.64, 17.19, 20.93], [2.82, 19.42, 21.66], [5.64, 14.23, 22.39], [2.82, 16.46, 23.11], [5.64, 20.14, 23.12], [5.64, 11.26, 23.84], [2.82, 13.43, 24.59], [5.64, 15.66, 25.31], [2.82, 19.34, 25.32], [0.0, 21.57, 26.04], [2.82, 16.38, 26.77], [5.63, 18.65, 27.49], [5.63, 10.93, 27.81], [2.77, 13.32, 28.36], [5.59, 15.61, 28.86], [2.78, 17.64, 29.79], [0.01, 21.6, 29.71], [5.49, 12.86, 30.49], [5.6, 18.71, 30.78], [2.85, 20.34, 32.16], [2.56, 13.28, 32.38], [5.46, 16.22, 32.62], [3.37, 6.56, 46.43], [0.55, 6.56, 46.6], [0.55, 6.56, 43.84], [3.37, 6.56, 43.81], [3.37, 6.56, 41.12], [0.55, 6.56, 41.12], [0.55, 6.56, 38.4], [3.37, 6.56, 38.41], [3.37, 6.59, 35.79], [0.55, 6.57, 35.57], [3.37, 12.11, 46.43], [0.55, 12.11, 46.6], [0.55, 12.11, 43.84], [3.37, 12.11, 43.81], [3.37, 12.11, 41.12], [0.55, 12.11, 41.12], [0.58, 12.11, 38.42], [3.4, 12.11, 38.43], [3.43, 12.09, 35.86], [0.61, 12.11, 35.59], [0.55, 9.34, 46.43], [3.37, 9.34, 46.6], [3.37, 9.34, 43.84], [0.55, 9.33, 43.81], [0.55, 9.33, 41.12], [3.37, 9.33, 41.12], [3.39, 9.33, 38.41], [0.57, 9.33, 38.44], [0.6, 9.37, 35.88], [3.42, 9.35, 35.57], [3.37, 17.66, 46.43], [0.55, 17.66, 46.6], [0.55, 17.66, 43.84], [3.37, 17.66, 43.81], [3.37, 17.66, 41.12], [0.55, 17.66, 41.12], [0.54, 17.66, 38.41], [3.36, 17.65, 38.42], [3.35, 17.66, 35.83], [0.54, 17.63, 35.61], [0.55, 14.89, 46.43], [3.37, 14.89, 46.6], [3.37, 14.89, 43.84], [0.55, 14.88, 43.81], [0.55, 14.88, 41.12], [3.37, 14.88, 41.12], [3.38, 14.88, 38.41], [0.56, 14.88, 38.44], [0.58, 14.86, 35.88], [3.39, 14.88, 35.51], [3.37, 1.01, 46.43], [0.55, 1.01, 46.6], [0.55, 1.01, 43.84], [3.37, 1.01, 43.81], [3.37, 1.01, 41.12], [0.55, 1.01, 41.12], [0.53, 1.0, 38.4], [3.36, 1.01, 38.41], [3.33, 1.01, 35.81], [0.52, 1.01, 35.58], [0.55, 20.44, 46.43], [3.37, 20.44, 46.6], [3.37, 20.44, 43.84], [0.55, 20.43, 43.81], [0.55, 20.43, 41.12], [3.37, 20.43, 41.12], [3.35, 20.43, 38.4], [0.53, 20.43, 38.4], [0.51, 20.41, 35.79], [3.34, 20.43, 35.57], [0.55, 3.79, 46.43], [3.37, 3.79, 46.6], [3.37, 3.79, 43.84], [0.55, 3.78, 43.81], [0.55, 3.78, 41.12], [3.37, 3.78, 41.12], [3.36, 3.79, 38.41], [0.54, 3.78, 38.43], [0.53, 3.8, 35.86], [3.37, 3.79, 35.59]], "largest_force_eV_per_A": 0.042}, "notes_on_the_results": {"warnings": ["ScAs has few states at its Fermi level, which its faces, strain or doping can therefore move, and it's calculated without spin–orbit coupling.", "The joined cell has rearranged, moving an atom of K in K₃P by 1.6 Å, and another search could end elsewhere."]}, "run_times": ["structure search with the learned potential PET-MAD and D3 (176 atoms): 147 s on 16 vCPUs (Intel Xeon).", "r²SCAN+rVV10 potentials and edges of a bulk crystal in our DFT code (8 atoms): 7 s on 16 vCPUs (AMD EPYC).", "HSE06 band edges of a bulk crystal in our DFT code (8 atoms): 8 s on 16 vCPUs (AMD EPYC).", "r²SCAN+rVV10 relaxation of a slab in our DFT code, 2 runs (80 to 176 atoms): 59 to 1,584 s each on 16 vCPUs (AMD EPYC, Intel Xeon).", "r²SCAN+rVV10 single point of a slab in our DFT code (176 atoms): 825 s on 60 vCPUs (Intel Xeon).", "r²SCAN+rVV10 relaxation of a slab in our DFT code (96 atoms): 437 s on 16 vCPUs (AMD EPYC).", "r²SCAN+rVV10 single point of a slab in our DFT code (96 atoms): 1,276 s on 16 vCPUs (AMD EPYC).", "r²SCAN+rVV10 single point of a slab in our DFT code (80 atoms): 141 s on 16 vCPUs (AMD EPYC)."]}